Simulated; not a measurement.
{"property": "segregation of a dopant, solute or vacancy to a planar fault", "host": "Ru", "host_structure": "hcp", "fault": "coherent twin boundary on (1 0 -1 1)", "guest": "In on a site of Ru", "series": ["Guests on sites of Ru at the coherent twin boundary on (1 0 -1 1) in hcp Ru"], "definition": "A segregation energy is that of the cell with the guest at a site, less that with it at the reference, 8.4 Å from the fault's middle. A negative one means that the fault binds the guest. The crystal is mirrored across the boundary.", "method": "r²SCAN, with plane waves and PAW, in a fixed periodic cell of 252 sites, in which the faults lie 19 Å apart and the guest 9.7 Å from its images. The learned potential PET-MAD, which knows no charge, relaxed 15 starts, with the guest or its neighbours pushed off each site. r²SCAN relaxed every atom, from each ideal site, keeping each start's symmetry. The plane waves faded out smoothly about a cutoff of 450 eV, with Gaussian smearing of 0.2 eV, and energies are taken to zero width. It was relaxed on 4×3×1 k-points, and its energy is on 7×6×1 (generalised). The DFT code's search for lower electronic states ran on each final structure, on the coarser mesh, and included magnetic ones. PBEsol and RPBE repeated the main sites as single points on r²SCAN's structures, at 360 and 360 eV. The structures were scaled by 0.996 for PBEsol and 1.011 for RPBE, which brings the pure host to that functional's own volume. There is no spin–orbit coupling, and no vibration or temperature. Neighbours are listed out to 3.22 Å, or to 1.22 times the nearest one's distance if that is more.", "known_errors": "These segregation energies haven't been checked against measurements. Wider or longer cells, or denser k-meshes, moved the energies of ten substitutional solutes in nonmagnetic elemental metals by 0.005 eV (5%) on average, and at most by 0.02. Larger cells weren't tried in compounds. A search with three times the starts and no symmetry changed one of 13 cases drawn at random, none of them an interstitial, by over 0.01 eV. That was Ni in TiN, by 0.06, which can leave its site in several directions. A metal's expansion is an estimate, corrected by the finer mesh's stress and a guessed stiffness, and can differ by 0.05 Å from its relaxed structure's.", "segregation_energy_on_the_tighter_site_in_the_fault's_middle_plane_eV": {"r2SCAN": -0.075, "PBEsol": -0.093, "RPBE": -0.061}, "agreement": "The methods agree on the sign. They span 0.032, or 42% of their mean size.", "lowest_site_near_the_fault": {"height_ang": 0.0, "segregation_energy_eV": {"r2SCAN": -0.239, "PBEsol": -0.246, "RPBE": -0.245}}, "sites": [{"height_ang": 0.0, "segregation_energy_eV": {"r2SCAN": -0.075, "PBEsol": -0.093, "RPBE": -0.061}, "r2SCAN": {"without_the_guest": {"neighbours_ang": "2 Ru at 2.526, 4 Ru at 2.610, 2 Ru at 2.617, 1 Ru at 2.623, 2 Ru at 2.704", "bader_charge_e": 0.0}, "neighbours_ang": "2 Ru at 2.629, 5 Ru at 2.690, 2 Ru at 2.709, 2 Ru at 2.738", "move_off_the_site_ang": 0.03, "bader_charge_e": 0.52, "segregation_on_the_coarser_mesh_eV": -0.1}}, {"height_ang": 0.0, "segregation_energy_eV": {"r2SCAN": -0.239, "PBEsol": -0.246, "RPBE": -0.245}, "r2SCAN": {"without_the_guest": {"neighbours_ang": "2 Ru at 2.617, 1 Ru at 2.623, 2 Ru at 2.704, 4 Ru at 2.726, 4 Ru at 2.886", "bader_charge_e": 0.0}, "neighbours_ang": "2 Ru at 2.675, 1 Ru at 2.680, 2 Ru at 2.775, 4 Ru at 2.811, 4 Ru at 2.938", "move_off_the_site_ang": 0.01, "bader_charge_e": 0.61, "segregation_on_the_coarser_mesh_eV": -0.275}}, {"height_ang": -1.89, "segregation_energy_eV": {"r2SCAN": -0.086}, "r2SCAN": {"without_the_guest": {"neighbours_ang": "3 Ru at 2.609, 1 Ru at 2.675, 2 Ru at 2.685, 2 Ru at 2.704, 2 Ru at 2.716, 2 Ru at 2.726", "bader_charge_e": -0.01}, "neighbours_ang": "1 Ru at 2.650, 2 Ru at 2.692, 2 Ru at 2.738, 1 Ru at 2.763, 2 Ru at 2.769, 2 Ru at 2.801, 2 Ru at 2.812", "move_off_the_site_ang": 0.08, "bader_charge_e": 0.57, "segregation_on_the_coarser_mesh_eV": -0.112}}, {"height_ang": -8.07, "segregation_energy_eV": {"r2SCAN": 0.012}, "r2SCAN": {"without_the_guest": {"neighbours_ang": "6 Ru at 2.642, 6 Ru at 2.705", "bader_charge_e": 0.0}, "neighbours_ang": "3 Ru at 2.720, 2 Ru at 2.725, 1 Ru at 2.731, 4 Ru at 2.766, 2 Ru at 2.772", "move_off_the_site_ang": 0.0, "bader_charge_e": 0.58, "segregation_on_the_coarser_mesh_eV": 0.008}}, {"height_ang": -8.41, "role": "the reference", "stands_at_eV": 0.0, "r2SCAN": {"without_the_guest": {"neighbours_ang": "6 Ru at 2.643, 4 Ru at 2.702, 2 Ru at 2.705", "bader_charge_e": 0.0}, "neighbours_ang": "3 Ru at 2.719, 2 Ru at 2.726, 1 Ru at 2.734, 4 Ru at 2.764, 2 Ru at 2.772", "move_off_the_site_ang": 0.0, "bader_charge_e": 0.58}}], "relaxation_volume_at_the_reference_from_the_cell's_pressure_r2SCAN_ang3": 5.8, "clean_fault_r2SCAN": {"energy_mJ_per_m2": 589, "expansion_along_the_normal_ang": 0.06, "volume_for_each_site_ang3": 13.55}, "perfect_crystal_r2SCAN": {"space_group": "P6_3/mmc (194)", "unstrained_cell_to_which_the_indices_refer": {"a_ang": 2.704, "b_ang": 2.704, "c_ang": 4.263, "alpha": 90.0, "beta": 90.0, "gamma": 120.0}, "bulk_modulus_at_fixed_shape_and_sites_GPa": 338}, "structures_r2SCAN": {"about": "The atoms are those nearest the guest, in Å from it, with z along the fault's normal.", "cell_ang": [[0.0, -9.727, 0.0], [9.465, 4.864, 0.0], [0.0, 0.0, 37.078]], "at_a_height_of_0.0_ang": ["In 0.000 0.000 0.000", "Ru 0.000 -1.169 -2.355", "Ru 0.000 -1.169 2.355", "Ru 0.000 2.687 0.000", "Ru 1.409 1.189 -1.960", "Ru 1.409 1.189 1.960", "Ru -1.409 1.189 -1.960", "Ru -1.409 1.189 1.960", "Ru 1.366 -2.339 0.000", "Ru -1.366 -2.339 0.000", "Ru 2.738 -0.031 0.000", "Ru -2.738 -0.031 0.000", "Ru 2.699 -1.125 -2.284", "Ru 2.699 -1.125 2.284", "Ru -2.699 -1.125 -2.284", "Ru -2.699 -1.125 2.284", "Ru -2.704 2.584 0.000", "Ru 2.704 2.584 0.000", "Ru 0.000 -3.694 -1.876", "Ru 0.000 -3.694 1.876", "Ru 1.356 -0.004 -4.312", "Ru 1.356 -0.004 4.312", "Ru -1.356 -0.004 -4.312", "Ru -1.356 -0.004 4.312", "Ru 0.000 2.255 -3.972", "Ru 0.000 2.255 3.972", "Ru -1.353 3.750 -2.278", "Ru -1.353 3.750 2.278", "Ru 1.353 3.750 -2.278", "Ru 1.353 3.750 2.278"], "at_the_reference": ["In 0.000 0.000 0.000", "Ru 1.382 2.314 0.362", "Ru -1.382 2.314 0.362", "Ru 0.000 -2.699 0.335", "Ru -1.381 -1.547 -1.770", "Ru 1.381 -1.547 -1.770", "Ru 0.000 1.171 2.470", "Ru 2.764 -0.001 0.006", "Ru -2.764 -0.001 0.006", "Ru -1.387 -1.138 2.104", "Ru 1.387 -1.138 2.104", "Ru 1.377 1.148 -2.114", "Ru -1.377 1.148 -2.114", "Ru -2.699 -2.612 0.340", "Ru 2.699 -2.612 0.340", "Ru 0.000 3.366 -1.714", "Ru 2.700 1.126 2.400", "Ru -2.700 1.126 2.400", "Ru 0.000 -0.376 -3.768", "Ru 0.000 -3.735 -2.056", "Ru 0.000 3.739 2.050", "Ru -1.357 -3.745 2.399", "Ru 1.357 -3.745 2.399", "Ru 1.355 0.004 4.457", "Ru 4.061 2.255 0.347", "Ru -4.061 2.255 0.347", "Ru -1.355 0.004 4.457", "Ru -4.062 -1.500 -1.722", "Ru 4.062 -1.500 -1.722", "Ru 2.703 3.388 -1.714"]}, "run_times": ["r²SCAN relaxation of the perfect crystal, in the DFT code (2 atoms): 19 s on 8 vCPUs (AMD EPYC).", "a search of a boundary's structures on the learned potential PET-MAD (36 atoms): 39 s on 16 vCPUs (Intel Xeon).", "r²SCAN relaxation of a fault, with single points of it and of the perfect crystal, in the DFT code (36 atoms): 875 s on 16 vCPUs (AMD EPYC).", "a search of a guest's sites and forms on the learned potential PET-MAD (252 atoms): 86 s on 16 vCPUs (AMD EPYC).", "r²SCAN runs of the wide cell without a guest, in the DFT code, 2 runs (252 atoms): 861 to 3,319 s each on 16 vCPUs (Intel Xeon, Intel Xeon Platinum 8488C).", "r²SCAN relaxation and single point of a guest at one site, in the DFT code, 5 runs (252 atoms): 2,825 to 6,253 s each on 32 vCPUs (AMD EPYC, AMD EPYC 9755, Intel Xeon).", "PBEsol search for the perfect crystal's volume, in the DFT code (2 atoms): 7 s on 8 vCPUs (AMD EPYC).", "PBEsol single points on r²SCAN's structures, in the DFT code, 3 runs (252 atoms): 54 to 75 s each on one H100.", "RPBE search for the perfect crystal's volume, in the DFT code (2 atoms): 9 s on 8 vCPUs (AMD EPYC).", "RPBE single points on r²SCAN's structures, in the DFT code, 3 runs (252 atoms): 46 to 51 s each on one H100."]}